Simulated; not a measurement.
{"formula": "Fr4CuSi2O7", "space_group": "P-1", "property": "altermagnetism and spin splitting", "method": {"name": "r²SCAN", "program": "dft", "known_error": "Its classing of a given order agreed with a second analysis for all 137 antiferromagnets in our tests, so it is as sure as the calculated order and structure."}, "notes": ["In the calculated order, spins are parallel out to 6.62 Å, and opposed in all of the Cu–Cu pairs at 7.52 Å and in half at 7.71 Å. The real crystal's pattern can be another.", "The values leave out spin–orbit coupling.", "The remaining notes are on the crystal's structure and ground state.", "Nearly all the compounds of Fr from which the hull is built are copies of like elements' compounds, so a missing competing phase is likelier than usual.", "r²SCAN can choose the wrong magnetic order, or give one to a crystal that really has none."], "caution": "The crystal's structure or ground state is in some doubt; see the notes after the results.", "values": {"is_altermagnet": false, "largest_spin_moment_within_a_sphere_μB": 0.61}, "structure": {"cell": {"a": 6.621, "b": 7.708, "c": 7.524, "alpha": 105.98, "beta": 109.27, "gamma": 110.32}, "sites": [["Fr", "2i", 0.2818, 0.7659, 0.7289], ["Fr", "2i", 0.3927, 0.6209, 0.226], ["Cu", "1a", 0, 0, 0], ["Si", "2i", 0.0094, 0.1323, 0.7213], ["O", "1b", 0, 0, 0.5], ["O", "2i", 0.0395, 0.3506, 0.7326], ["O", "2i", 0.2247, 0.0075, 0.2558], ["O", "2i", 0.2336, 0.1508, 0.9205]], "relaxed_in": "r²SCAN", "starting_structure": "a guess, made by putting other elements into another crystal's structure, with its cell estimated from like compounds, by learned potentials and a fit to DFT's volumes"}, "ground_state": {"method": "r²SCAN", "program": "dft", "energy_above_hull_meV_per_atom": 0, "magnetic_order": "antiferromagnetic"}, "notes_on_the_results": {"notes": ["It isn't an altermagnet, since a translation takes one spin's atoms to the other's, which makes the two spins' bands the same at every k-point. None of the orders that were searched is one.", "The remaining notes are on the crystal's structure and ground state.", "Without a U, the gap in r²SCAN of a compound with moments on an open d shell can be several times too narrow."]}}